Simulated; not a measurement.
{"series": "Ordered monolayers: R–SH → RS* + ½ H₂; bare Ag(111); 2.32 molecules per nm²", "what_changes": "the tail", "about": "These values are gathered from the members' own records, and the series may have further members that aren't given here. A pair of members is compared in the methods that have both. The methods disagree on it if two put it in opposite orders, each by more than any stated margin, and it's otherwise too close to tell if one is within that margin. Signs are counted likewise. A percentage is null where the mean size is within the margin. Agreement between methods doesn't show that they're right.", "quantities": [{"quantity": "the energy of the equation, per molecule, in eV", "methods_and_checks": ["Plane-wave PAW DFT in VASP 6.6.1, at 0 K with no vibrations. rev-vdW-DF2 relaxed the structures, and r²SCAN+rVV10, optB88-vdW and BEEF-vdW are single points on those. These calculations missed our marks against measured monolayers, as their changes of work function are off by 69 to 87%, mostly too negative, and their energies are unchecked. A second, harder search of 55 random layers found a packing over 0.1 eV lower for 3 of them, by up to 0.3 eV (16%). It moved their changes of work function, which depend strongly on the packing, by about 0.14 eV (12%) on average, and by up to 1.6 eV."], "members": [{"member": "R = 1H,1H,2H,2H-perfluorohexyl", "rev-vdW-DF2": -1.14, "r²SCAN+rVV10": -1.43, "optB88-vdW": -1.42, "BEEF-vdW": -0.8}, {"member": "R = 1H,1H,2H,2H-perfluorodecyl", "rev-vdW-DF2": -1.38, "r²SCAN+rVV10": -1.72, "optB88-vdW": -1.84, "BEEF-vdW": -1.18}], "agreement": {"margin": 0.1, "all methods": {"on_each_member's_sign": {"agree": 2, "disagree": 0}, "on_each_pair's_order": {"agree": 1, "disagree": 0}}, "r²SCAN+rVV10 against rev-vdW-DF2": {"on_each_member's_sign": {"agree": 2, "disagree": 0}, "on_each_pair's_order": {"agree": 1, "disagree": 0}, "mean_difference": -0.315, "mean_absolute_difference_as_percent_of_the_mean_size": 25.0, "mean_absolute_difference_in_changes_between_members_as_percent_of_their_mean_size": 20.8}, "optB88-vdW against rev-vdW-DF2": {"on_each_member's_sign": {"agree": 2, "disagree": 0}, "on_each_pair's_order": {"agree": 1, "disagree": 0}, "mean_difference": -0.37, "mean_absolute_difference_as_percent_of_the_mean_size": 29.4, "mean_absolute_difference_in_changes_between_members_as_percent_of_their_mean_size": 75.0}, "BEEF-vdW against rev-vdW-DF2": {"on_each_member's_sign": {"agree": 2, "disagree": 0}, "on_each_pair's_order": {"agree": 1, "disagree": 0}, "mean_difference": 0.27, "mean_absolute_difference_as_percent_of_the_mean_size": 21.4, "mean_absolute_difference_in_changes_between_members_as_percent_of_their_mean_size": 58.3}}}, {"quantity": "the change of work function, in eV", "methods_and_checks": ["Plane-wave PAW DFT in VASP 6.6.1, at 0 K with no vibrations. rev-vdW-DF2 relaxed the structures, and r²SCAN+rVV10, optB88-vdW and BEEF-vdW are single points on those. These calculations missed our marks against measured monolayers, as their changes of work function are off by 69 to 87%, mostly too negative, and their energies are unchecked. A second, harder search of 55 random layers found a packing over 0.1 eV lower for 3 of them, by up to 0.3 eV (16%). It moved their changes of work function, which depend strongly on the packing, by about 0.14 eV (12%) on average, and by up to 1.6 eV."], "members": [{"member": "R = 1H,1H,2H,2H-perfluorohexyl", "rev-vdW-DF2": 0.24, "r²SCAN+rVV10": 0.29, "optB88-vdW": 0.26, "BEEF-vdW": 0.39}, {"member": "R = 1H,1H,2H,2H-perfluorodecyl", "rev-vdW-DF2": 0.27, "r²SCAN+rVV10": 0.33, "optB88-vdW": 0.3, "BEEF-vdW": 0.43}], "agreement": {"margin": 0.3, "all methods": {"on_each_member's_sign": {"agree": 0, "disagree": 0, "too_close_to_tell": 2}, "on_each_pair's_order": {"agree": 0, "disagree": 0, "too_close_to_tell": 1}}, "r²SCAN+rVV10 against rev-vdW-DF2": {"on_each_member's_sign": {"agree": 0, "disagree": 0, "too_close_to_tell": 2}, "on_each_pair's_order": {"agree": 0, "disagree": 0, "too_close_to_tell": 1}, "mean_difference": 0.055, "mean_absolute_difference_as_percent_of_the_mean_size": null, "mean_absolute_difference_in_changes_between_members_as_percent_of_their_mean_size": null}, "optB88-vdW against rev-vdW-DF2": {"on_each_member's_sign": {"agree": 0, "disagree": 0, "too_close_to_tell": 2}, "on_each_pair's_order": {"agree": 0, "disagree": 0, "too_close_to_tell": 1}, "mean_difference": 0.025, "mean_absolute_difference_as_percent_of_the_mean_size": null, "mean_absolute_difference_in_changes_between_members_as_percent_of_their_mean_size": null}, "BEEF-vdW against rev-vdW-DF2": {"on_each_member's_sign": {"agree": 0, "disagree": 0, "too_close_to_tell": 2}, "on_each_pair's_order": {"agree": 0, "disagree": 0, "too_close_to_tell": 1}, "mean_difference": 0.155, "mean_absolute_difference_as_percent_of_the_mean_size": null, "mean_absolute_difference_in_changes_between_members_as_percent_of_their_mean_size": null}}}]}